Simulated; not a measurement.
{"subject": "a clean grain boundary", "material": "TaC (rock salt)", "boundary": "Σ3 (11-1)/(-1-15)[1-10] asymmetric tilt boundary", "method": "Plane-wave PAW DFT in our DFT code, at 0 K, without vibrations or spin–orbit coupling. The cell is a periodic bicrystal of 68 atoms, with two equivalent boundaries about 15 Å apart. r²SCAN relaxed its atoms (to 0.01 eV/Å, from a shaken start in place of the program's test for saddles) and its third vector, with the other two held at r²SCAN's bulk lattice. The boundary's energy is the bicrystal's excess over the perfect crystal, on the same k-points in the plane. The work of separation is the energy to part one boundary into two faces in the same repeat, so it has no plastic work and no larger reconstruction. The faces are as the cut leaves them, and may keep part of the boundary. r²SCAN relaxed the faces on a coarser mesh, and their energy is on the bicrystal's. The values in PBEsol and RPBE are single points on r²SCAN's structures, scaled evenly to each method's own bulk volume. The bicrystal's mesh has 138 k-points, a Gaussian smearing of 0.15 eV is extrapolated to none, and the smooth cutoff's middle is 450 eV in r²SCAN, 450 eV in PBEsol and 450 eV in RPBE. The search for lower electronic states was on for these energies.", "search": "Potentials only proposed the structures. 1,135 trials, many with annealing, varied the grains' slide and the boundary's number of atoms, in repeats of up to 2 coincidence cells, at the crystal's own composition. Most ran on the learned potential NEP89, and the learned potential PET-MAD ranked the best. The first two searches, which were independent, ended on the same energy. r²SCAN relaxed 4 candidates, and this is the lowest that ended soundly, or the simplest within 0.003 J/m² plus 0.7% of it. The cut is the weakest that the potential found among 34 flat and wavy ones, with the two weakest compared in r²SCAN.", "lab_check": "Our energies of conducting compounds' boundaries have no lab check, as we found no usable measurement.", "our_tests": "These are of samples from all our crystals. Of 62 boundaries searched again, about three times as long and from other seeds, 4 fell by 3 to 5% in energy and no other by over 1%. In 30, grains 1.7 times as thick changed the energy by 1.3% on average (at most 6.5%), and the excess volume by 0.03 Å (10% of its mean). Relaxing 13 again, with no symmetry and the program's own tolerances and test for saddles, left 12 within 0.5%, while one grain of the other transformed. On six, VASP's r²SCAN was within 3% of our DFT code's in the work of separation, and in the energy within 4%, or 0.003 J/m² for a twin of 0.02.", "doubts": ["Its work of separation is an upper bound, as a larger repeat or a further search may find a weaker cut."], "geometry": {"disorientation_deg": 60.0, "lower_grain's_directions": {"x": "[1-10]", "y": "[-1-1-2]"}, "r²SCAN_lattice_constants_A": [4.462, 4.462, 4.462], "in_series": ["the misorientation of the (111) twin, on other planes through [1-10], at 70.5° (the plane's inclination to (111))"]}, "boundary_energy_J_m2": {"r²SCAN": 2.075, "PBEsol": 2.092, "RPBE": 1.876}, "work_of_separation_J_m2": {"r²SCAN": 4.43, "PBEsol": 4.86, "RPBE": 3.78}, "agreement": "The methods agree on the sign of the boundary's energy, and span 10% of r²SCAN's value. The methods agree on the sign of the work of separation, and span 24% of r²SCAN's value.", "r²SCAN_plain_faces": {"about": "r²SCAN relaxed the perfect crystal's slab, 14 Å thick or more and in its smallest repeat, at the flat cut on this plane that the potential found weakest. Where the grains' planes differ, it's the mean of their two slabs. The work to those faces is the work of that cleaving less the boundary's energy.", "work_of_cleaving_the_perfect_crystal_J_m2": 6.74, "work_of_separation_to_those_faces_J_m2": 4.67}, "r²SCAN_form": {"about": "A bond joins unlike atoms within 2.79 Å, so any between like atoms go uncounted. An atom is disturbed if its nearest shells, of twelve or more atoms, lie, as a root mean square, over a tenth of the shortest bond from their places in either grain. A hole's radius is the distance from its middle to the nearest nucleus. Counts are for one boundary.", "excess_volume_A3_per_A2": 0.35, "repeat_in_coincidence_cells": 1, "repeat's_area_A2": 25.9, "the_boundary's_plane_is": "no mirror or glide plane", "disturbed_atoms_per_nm2": 61.9, "net_bonds_missing_per_nm2": 11.6, "bonds_cut_in_separation_per_nm2": 30.9, "shortest_distances_A": {"bicrystal": {"C–C": 1.52, "C–Ta": 2.01, "Ta–Ta": 2.9}, "bulk": {"C–C": 3.16, "C–Ta": 2.23, "Ta–Ta": 3.16}}, "roomiest_hole's_radius_A": {"bicrystal": 2.16, "bulk": 1.93}}, "r²SCAN_sites": {"about": "The 12 most disturbed of the boundary's unlike sites, and then the bulk's.", "columns": ["element", "height_over_the_boundary_A", "in_each_repeat", "bonds", "shortest_bond_A", "mean_bond_A", "voronoi_volume_A3", "bader_charge_e"], "rows": [["C", -0.27, 1, 5, 2.01, 2.17, 12.0, -1.75], ["C", 0.07, 1, 5, 2.34, 2.37, 11.3, -1.2], ["Ta", 0.77, 1, 4, 2.01, 2.08, 12.8, 1.68], ["C", -0.06, 1, 6, 2.11, 2.31, 12.1, -1.84], ["Ta", 1.42, 1, 6, 2.21, 2.26, 13.2, 1.66], ["Ta", -1.6, 1, 6, 2.21, 2.27, 11.9, 1.75], ["Ta", -1.46, 1, 6, 2.12, 2.26, 11.7, 1.8], ["Ta", -1.45, 1, 6, 2.22, 2.29, 12.2, 1.79], ["C", 1.54, 1, 5, 2.21, 2.31, 10.5, -1.41], ["C", -2.86, 1, 6, 2.17, 2.21, 10.5, -1.96], ["C", -2.77, 1, 6, 2.19, 2.23, 10.9, -1.97], ["C", -2.77, 1, 6, 2.2, 2.22, 10.8, -2.01], ["Ta", "bulk", null, 6, 2.23, 2.23, 11.1, 2.01], ["C", "bulk", null, 6, 2.23, 2.23, 11.1, -2.01]]}, "r²SCAN_other_forms": [{"repeat_in_coincidence_cells": 1, "boundary_energy_J_m2": 2.142, "excess_volume_A3_per_A2": 0.4}, {"repeat_in_coincidence_cells": 1, "boundary_energy_J_m2": 2.225, "excess_volume_A3_per_A2": 0.18}], "r²SCAN_structure": {"about": "The relaxed bicrystal, in Cartesian Å. One boundary lies at z = 14.95, and the other at about -1.", "cell": [[3.155, 0.0, 0.0], [1.578, 8.197, 0.0], [-1.578, -0.489, 29.893]], "atoms": ["Ta 2.37 0.49 0.53", "Ta 0.79 3.19 0.54", "Ta 2.37 5.88 0.68", "C 2.37 2.27 1.85", "C 2.37 7.75 1.85", "C 3.94 4.99 1.94", "Ta 0.79 1.36 3.08", "Ta 2.37 4.08 3.12", "Ta 3.94 6.85 3.13", "C 2.37 0.46 4.42", "C 2.37 5.93 4.43", "C 0.79 3.18 4.43", "Ta 2.37 2.27 5.76", "Ta 2.37 7.75 5.77", "Ta 0.79 5.01 5.77", "C 3.94 6.83 7.01", "C 2.37 4.10 7.01", "C 0.79 1.37 7.01", "Ta 0.79 3.18 8.26", "Ta 2.37 0.45 8.26", "Ta 2.37 5.93 8.26", "C 0.79 5.02 9.59", "C 2.37 2.27 9.60", "C 2.37 7.74 9.61", "Ta 0.79 1.35 10.90", "Ta 2.37 4.12 10.90", "Ta 0.79 6.83 10.94", "C 0.79 3.21 12.08", "C 2.37 0.44 12.17", "C 2.37 5.92 12.18", "Ta 2.37 2.32 13.35", "Ta 0.79 5.01 13.48", "Ta 2.37 7.71 13.50", "C 0.79 3.26 14.68", "C 2.37 0.42 14.88", "C 2.37 5.79 15.02", "Ta 0.79 1.54 15.72", "Ta 0.79 4.68 16.37", "C 2.37 6.22 16.48", "Ta 0.79 7.64 17.34", "C 0.79 0.96 17.75", "Ta 2.37 2.48 18.19", "C 0.79 4.00 18.50", "Ta 2.37 5.47 18.93", "C 0.79 7.03 19.38", "Ta 0.79 0.36 19.81", "C 2.37 1.87 20.28", "Ta 0.79 3.41 20.65", "C 2.37 4.91 21.08", "Ta 0.79 6.44 21.47", "C 0.79 -0.24 21.96", "Ta -0.79 1.27 22.45", "C 0.79 2.79 22.84", "Ta 2.37 4.30 23.27", "C 0.79 5.84 23.64", "Ta 2.37 7.35 24.11", "C -0.79 0.68 24.54", "Ta 0.79 2.24 24.99", "C 2.37 3.71 25.42", "Ta 0.79 5.23 25.72", "C 2.37 6.75 26.17", "Ta -0.79 0.07 26.57", "C 0.79 1.49 27.43", "Ta 2.37 3.03 27.55", "Ta 2.37 6.17 28.20", "C 0.79 1.91 28.90", "C 0.79 7.29 29.03", "C 2.37 4.45 29.24"]}, "run_times": ["search for the boundary's low forms, on the learned potential NEP89 (in LAMMPS) and the learned potential PET-MAD, 2 runs: 778 to 780 s each on 16 vCPUs (AMD EPYC, Intel Xeon).", "r²SCAN relaxation of the bulk, in our DFT code (2 atoms): 16 s on 16 vCPUs (AMD EPYC).", "r²SCAN relaxation of one form of the boundary, with single points of it and of the perfect crystal, in our DFT code, 4 runs (66 to 128 atoms): 419 to 1,905 s each on 16 vCPUs (AMD EPYC 9755, AMD EPYC 9R45, Intel Xeon 6975P-C).", "r²SCAN single points of the bicrystal and the perfect crystal, in our DFT code, in which at least one calculation stopped for want of memory: 2,927 s on 16 vCPUs (Intel Xeon).", "r²SCAN single points of the bicrystal and the perfect crystal, in our DFT code (68 atoms): 1,995 s on 32 vCPUs (AMD EPYC).", "search for the weakest cut, on the learned potential PET-MAD (68 atoms): 63 s on 16 vCPUs (AMD EPYC).", "r²SCAN relaxation and single point of the cleaved cell, in our DFT code, 2 runs (68 atoms): 1,366 to 9,384 s each on 16 vCPUs (AMD EPYC, Intel Xeon).", "PBEsol relaxation of the bulk, in our DFT code (2 atoms): 16 s on 16 vCPUs (AMD EPYC).", "PBEsol single points of the bicrystal and the perfect crystal, in our DFT code (68 atoms): 72 s on one H100.", "PBEsol single point of the cleaved cell, in our DFT code (68 atoms): 34 s on one H100.", "RPBE relaxation of the bulk, in our DFT code (2 atoms): 18 s on 16 vCPUs (AMD EPYC).", "RPBE single points of the bicrystal and the perfect crystal, in our DFT code (68 atoms): 78 s on one H100.", "RPBE single point of the cleaved cell, in our DFT code (68 atoms): 32 s on one H100.", "r²SCAN single points of the bicrystal and the perfect crystal, in our DFT code, 2 runs (66 to 68 atoms): 79 to 124 s each on one H100.", "search for the perfect crystal's weakest flat cut, on the learned potential PET-MAD (12 atoms): 21 s on 8 vCPUs (AMD EPYC).", "r²SCAN relaxation and single point of the cleaved cell, in our DFT code (12 atoms): 368 s on 8 vCPUs (Intel Xeon).", "r²SCAN relaxation and single point of the cleaved cell, in our DFT code (34 atoms): 35 s on one H100."]}